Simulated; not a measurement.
{"material": "C2/c Nb₂O₅(111) on Pnma Sr₃SiO(010)", "family": "junctions of semiconductors and insulators", "design": {"substrate": "Sr3SiO", "film": "Nb2O5", "fit": 1}, "method": "One abrupt interface between two stoichiometric slabs in vacuum, at 0 K, with the film strained to the substrate. Indices are on the axes of each space group's standard setting. Each crystal was relaxed beforehand in r²SCAN+rVV10 in VASP. The learned potential PET-MAD ranked its faces and endings, and with D3 chose the arrangement, and but for magnetic metals and some other magnets set the film's thinning and inner displacements and each slab's far face, which DFT holds as they are. r²SCAN+rVV10 in our DFT code (PAW, 480 eV, dipole correction) relaxed up to 6 Å on each side of the interface, and the same atoms of each slab alone, for up to three pairs of endings. The values are those of the pair with the highest work of separation less the cost of its two cuts, which is the potential's less what the bare slabs gain in DFT. Band edges are those of the unstrained bulk crystals in HSE06, plus any spin–orbit shift from r²SCAN in VASP, lined up by the atoms' potentials in each slab's middle, and followed to the interface along any field there.", "check_against_measurements": {"summary": "The valence offsets were compared with published measurements on 103 pairs, whatever face was measured, and the conduction offsets on 40, many of them derived from measured gaps. They were 0.91 and 0.93 eV off (root mean square). Half of the valence offsets were within 0.38 eV, but 19 missed by over 1 eV, and the worst by 3.9 eV. Sorted afterwards, those with a face that is said to be made neutral by a partly filled plane, or with a warning of a field, did no better than predicting no change, and those with a gap of over 6 eV were about 1.2 eV off. The work and the dipole are unchecked. About a fifth of the library was added after this comparison: most of its magnets, ordered alloys and semimetals, every crystal of over 24 atoms, and those with Pr, Nd or a noble gas.", "properties": {"valence offset": {"bar": "missed, with a mean error in a change of 0.92 eV, against a bar of 0.35 and 1.76 for predicting no change", "least_change_taken_as_resolved": "0.95 eV"}, "conduction offset": {"bar": "missed, with a mean error in a change of 0.70 eV, against a bar of 0.35 and 1.42 for predicting no change", "least_change_taken_as_resolved": "0.95 eV"}}}, "known_limit": "Our DFT code often warns that a k-mesh, which is shifted off Γ, lacks the crystal's symmetry. For 107 bulk crystals with that warning, the HSE06 gaps were within 0.1 eV of VASP's. Its effect on the slabs is untested.", "warnings": ["Nothing tests how far the two crystals would react in time, or whether this interface could be grown. Other faces, endings or oxygen contents can give very different values."], "caution": "Some of these results are doubtful; see the notes after them.", "substrate": {"formula": "Sr3SiO", "space_group": "Pnma", "lattice_lengths_A": [7.107, 10.057, 7.12], "face": "(010)", "cells_in_the_ending": 1, "outer_planes_before_relaxing": "Sr₂O, Sr₂Si₂ at 2.5 Å (the cut goes through a plane of Sr₄O₂, and leaves it partly filled, with Sr₂O)", "on_the_relaxed_bare_face": "each element's outermost atom lies at a depth of 0.0 Å for O, 0.2 Å for Sr and 2.4 Å for Si", "hse06_gap_eV": 0.68, "r2scan_rvv10_gap_without_spin_orbit_coupling_eV": 0.47, "spin_orbit_coupling_included": true, "bare_ionisation_energy_eV": 2.26, "bare_electron_affinity_eV": 1.58}, "film": {"formula": "Nb2O5", "space_group": "C2/c", "lattice_lengths_A": [12.77, 4.868, 5.545], "face": "(111)", "cells_in_the_ending": 1, "outer_planes_before_relaxing": "O₂, O₂ at 0.7 Å, Nb₂ at 0.9 Å, O₂ at 1.3 Å", "on_the_relaxed_bare_face": "each element's outermost atom lies at a depth of 0.0 Å for O and 0.8 Å for Nb", "note": "The lattice lengths are the unstrained crystal's, and the bare levels the strained film's.", "hse06_gap_eV": 4.11, "r2scan_rvv10_gap_without_spin_orbit_coupling_eV": 3.09, "spin_orbit_coupling_included": true, "bare_ionisation_energy_eV": 8.48, "bare_electron_affinity_eV": 4.37}, "fit": "1 cell of Nb₂O₅(111) on 1 of Sr₃SiO(010), with [1-10] along [100], in 50.6 Å² and 134 atoms; the film is strained by +5.0% and −4.2% in the plane and −1.2% along its normal", "values": {"valence_offset_eV": -3.79, "conduction_offset_eV": -0.37, "work_of_separation_J_per_m2": 1.97, "shortest_distance_across_A": 1.89, "interface_dipole_eV": 2.42, "alignment": "staggered (type II), with the lower conduction edge in Nb₂O₅ and the higher valence edge in Sr₃SiO"}, "standard_errors": {"valence_offset_eV": 0.2, "conduction_offset_eV": 0.2, "interface_dipole_eV": 0.2}, "definitions": {"valence_offset_eV": "The film's valence edge less the substrate's.", "conduction_offset_eV": "The film's conduction edge less the substrate's.", "work_of_separation_J_per_m2": "The energy to part the interface into two relaxed slabs, with the film still strained.", "shortest_distance_across_A": "The shortest distance between an atom of the substrate and one of the film.", "interface_dipole_eV": "How far joining raises the film's levels against the substrate's, from where a common vacuum level puts them.", "standard_errors": "Rough allowances for tied endings, a field in a slab, charge in r²SCAN's bands or a semimetal's gap on the k-mesh. They aren't statistical, and leave out the method's own error."}, "search": ["the learned potential PET-MAD, with D3's dispersion, relaxed 32 placings, and has a work of separation of 2.29 J/m² for this one", "Sr₃SiO ends, before relaxing and in one cell of its face, in Sr₂O, Sr₂Si₂ at 2.5 Å (the cut goes through a plane of Sr₄O₂, and leaves it partly filled, with Sr₂O)", "Nb₂O₅ ends, before relaxing and in one cell of its face, in O₂, O₂ at 0.7 Å, Nb₂ at 0.9 Å, O₂ at 1.3 Å"], "other_endings": [], "bonding": "shortest distance across 1.89 Å (Nb–O, the film's atom first); contacts within 1.17 times their covalent radii and 0.7 Å of both atoms' shortest: Nb–O 2.0 per nm² at 1.89 Å, O–Sr 15.8 per nm² at 2.51–2.83 Å", "structure": {"cell_A": [[7.107, 0.0, 0.0], [0.0, 7.12, 0.0], [0.0, 0.0, 60.48]], "symbols": "O Sr Sr Sr Sr Si Si Sr Sr O O Sr Sr Sr Sr Si Si Sr Sr O O Sr Sr Sr Sr Si Si Sr Sr O O Sr Sr Sr Sr Si Si Sr Sr O O Sr Sr Sr Sr Si Si Sr Sr O O O O O Nb Nb O O Nb Nb O O O O O O O O Nb Nb O O Nb Nb O O O O O O O O Nb Nb O O Nb Nb O O O O O O O O Nb Nb O O Nb Nb O O O O O O O O Nb Nb O O Nb Nb O O O O O O O O Nb Nb O O Nb Nb O O O O", "substrate_atoms": 50, "positions_from_the_learned_potential_A": [[3.63, 3.91, 7.85], [2.03, 5.37, 8.1], [5.49, 5.0, 8.05], [7.01, 0.6, 10.16], [3.47, 2.8, 9.89], [3.83, 6.9, 10.19], [0.22, 3.66, 10.23], [5.52, 5.11, 12.32], [1.99, 5.5, 12.31], [0.02, 0.05, 12.63], [3.57, 3.51, 12.7], [1.6, 1.99, 12.98], [5.12, 1.58, 12.98], [0.04, 6.72, 15.18], [3.6, 3.96, 15.18], [3.44, 0.02, 15.18], [6.99, 3.54, 15.18], [5.15, 1.6, 17.4], [1.6, 1.96, 17.4], [3.55, 3.56, 17.69], [0.0, 0.0, 17.69], [1.95, 5.52, 17.98], [5.51, 5.16, 17.98], [7.06, 0.4, 20.21], [3.51, 3.16, 20.21], [3.67, 7.1, 20.21], [0.12, 3.58, 20.21], [5.51, 5.16, 22.43], [1.95, 5.52, 22.43], [0.0, 0.0, 22.72], [3.55, 3.56, 22.72], [1.6, 1.96, 23.01], [5.15, 1.6, 23.01], [0.04, 6.72, 25.23], [3.6, 3.96, 25.23], [3.44, 0.02, 25.23], [6.99, 3.54, 25.23], [5.16, 1.58, 27.5], [1.54, 2.0, 27.46], [3.56, 3.52, 27.71], [0.02, 0.04, 27.67], [1.95, 5.58, 28.15], [5.52, 5.2, 28.14], [7.02, 0.74, 30.76], [3.4, 2.91, 30.22], [3.82, 6.94, 30.18], [0.23, 3.72, 30.15], [5.58, 4.83, 32.55], [2.03, 5.37, 32.77], [3.65, 3.42, 32.49], [6.16, 2.53, 52.63], [2.28, 2.98, 52.46], [0.93, 0.42, 52.04], [4.1, 0.69, 51.83], [6.18, 0.73, 51.79], [6.0, 4.05, 51.52], [5.9, 5.8, 52.13], [2.63, 5.49, 51.29], [2.57, 0.17, 50.95], [2.46, 3.58, 50.87], [4.45, 3.62, 50.65], [0.44, 4.11, 50.48], [6.32, 1.26, 50.12], [1.94, 1.87, 49.92], [1.02, 6.61, 49.34], [3.72, 0.04, 49.2], [2.54, 4.42, 48.7], [5.65, 5.01, 48.48], [0.53, 4.99, 48.4], [0.64, 1.27, 48.36], [0.28, 3.03, 48.07], [4.36, 2.46, 47.94], [4.12, 4.25, 47.61], [4.23, 0.55, 47.54], [6.16, 0.52, 47.54], [2.13, 1.15, 47.19], [0.96, 5.51, 46.76], [3.61, 6.02, 46.61], [2.72, 3.64, 46.05], [5.37, 4.15, 45.91], [4.2, 1.39, 45.48], [0.18, 1.99, 45.18], [2.14, 1.99, 45.16], [2.21, 5.43, 45.08], [1.95, 0.06, 44.72], [6.01, 6.57, 44.68], [5.76, 1.21, 44.32], [5.83, 4.65, 44.24], [0.67, 4.64, 44.23], [3.76, 5.25, 43.92], [2.59, 2.49, 43.49], [5.24, 3.0, 43.35], [4.35, 0.62, 42.78], [7.0, 1.13, 42.64], [5.83, 5.49, 42.21], [1.81, 6.09, 41.91], [3.77, 6.09, 41.9], [3.84, 2.41, 41.81], [3.58, 4.16, 41.45], [0.54, 3.55, 41.42], [0.29, 5.31, 41.06], [0.35, 1.63, 40.97], [2.31, 1.62, 40.96], [5.39, 2.23, 40.66], [4.22, 6.59, 40.23], [6.87, 7.1, 40.08], [5.98, 4.72, 39.52], [1.53, 5.23, 39.38], [0.36, 2.47, 38.95], [3.57, 3.13, 38.61], [5.64, 3.01, 38.71], [5.38, 6.52, 38.65], [5.25, 1.13, 38.17], [2.09, 0.57, 38.16], [2.2, 2.38, 37.66], [1.66, 5.86, 37.74], [3.9, 5.98, 37.31], [6.95, 6.26, 37.37], [5.89, 3.63, 36.92], [1.45, 4.04, 36.84], [0.59, 1.68, 35.98], [3.29, 1.97, 36.12], [1.85, 6.49, 35.65], [5.46, 0.35, 35.39], [0.15, 0.06, 34.99], [7.0, 3.43, 35.39], [6.98, 5.2, 34.59], [3.95, 5.22, 34.45], [3.77, 6.71, 35.45], [3.44, 2.57, 34.16], [5.54, 2.88, 34.33], [1.69, 3.27, 34.24], [0.32, 0.24, 33.18], [3.29, 0.75, 33.78]], "relaxed_positions_A": [[3.63, 3.91, 7.85], [2.03, 5.37, 8.1], [5.49, 5.0, 8.05], [7.01, 0.6, 10.16], [3.47, 2.8, 9.89], [3.83, 6.9, 10.19], [0.22, 3.66, 10.23], [5.52, 5.11, 12.32], [1.99, 5.5, 12.31], [0.02, 0.05, 12.63], [3.57, 3.51, 12.7], [1.6, 1.99, 12.98], [5.12, 1.58, 12.98], [0.04, 6.72, 15.18], [3.6, 3.96, 15.18], [3.44, 0.02, 15.18], [6.99, 3.54, 15.18], [5.15, 1.6, 17.4], [1.6, 1.96, 17.4], [3.55, 3.56, 17.69], [0.0, 0.0, 17.69], [1.95, 5.52, 17.98], [5.51, 5.16, 17.98], [7.06, 0.4, 20.21], [3.51, 3.16, 20.21], [3.67, 7.1, 20.21], [0.12, 3.58, 20.21], [5.51, 5.16, 22.43], [1.95, 5.52, 22.43], [0.0, 0.0, 22.72], [3.55, 3.56, 22.72], [1.6, 1.96, 23.01], [5.15, 1.6, 23.01], [0.04, 6.72, 25.23], [3.6, 3.96, 25.23], [3.44, 0.02, 25.23], [6.99, 3.54, 25.23], [5.21, 1.62, 27.47], [1.6, 1.94, 27.43], [3.56, 3.53, 27.72], [0.01, 0.03, 27.7], [1.91, 5.53, 28.1], [5.49, 5.23, 28.07], [7.06, 0.69, 30.71], [3.45, 2.93, 30.22], [3.78, 6.89, 30.24], [0.2, 3.72, 30.15], [5.55, 4.86, 32.55], [1.99, 5.32, 32.73], [3.64, 3.38, 32.49], [6.12, 2.54, 52.64], [2.25, 2.99, 52.47], [0.89, 0.43, 52.04], [4.07, 0.7, 51.84], [6.15, 0.74, 51.79], [5.96, 4.07, 51.53], [5.86, 5.81, 52.14], [2.59, 5.5, 51.3], [2.53, 0.18, 50.96], [2.42, 3.59, 50.87], [4.41, 3.63, 50.66], [0.4, 4.12, 50.48], [6.29, 1.28, 50.13], [1.9, 1.88, 49.93], [0.98, 6.62, 49.35], [3.68, 0.05, 49.21], [2.5, 4.43, 48.7], [5.61, 5.03, 48.48], [0.49, 5.0, 48.4], [0.6, 1.28, 48.36], [0.24, 3.04, 48.08], [4.32, 2.47, 47.95], [4.08, 4.26, 47.61], [4.19, 0.56, 47.54], [6.12, 0.53, 47.55], [2.09, 1.16, 47.19], [0.92, 5.52, 46.76], [3.57, 6.03, 46.62], [2.68, 3.65, 46.05], [5.33, 4.16, 45.91], [4.16, 1.4, 45.48], [0.14, 2.01, 45.18], [2.1, 2.01, 45.17], [2.17, 5.44, 45.08], [1.91, 0.08, 44.73], [5.97, 6.59, 44.69], [5.72, 1.22, 44.33], [5.79, 4.66, 44.24], [0.64, 4.66, 44.23], [3.72, 5.26, 43.93], [2.55, 2.5, 43.5], [5.2, 3.01, 43.36], [4.31, 0.63, 42.79], [6.96, 1.14, 42.65], [5.8, 5.5, 42.22], [1.77, 6.11, 41.92], [3.73, 6.11, 41.9], [3.8, 2.42, 41.82], [3.54, 4.18, 41.46], [0.5, 3.57, 41.42], [0.25, 5.32, 41.07], [0.32, 1.64, 40.98], [2.27, 1.64, 40.97], [5.36, 2.24, 40.66], [4.18, 6.6, 40.23], [6.84, 7.11, 40.09], [5.94, 4.73, 39.52], [1.49, 5.24, 39.38], [0.32, 2.48, 38.95], [3.53, 3.17, 38.66], [5.58, 3.02, 38.67], [5.38, 6.53, 38.61], [5.19, 1.15, 38.16], [2.09, 0.6, 38.17], [2.16, 2.41, 37.68], [1.68, 5.88, 37.74], [3.85, 5.97, 37.32], [6.94, 6.29, 37.41], [5.88, 3.64, 36.92], [1.41, 4.06, 36.85], [0.57, 1.69, 36.0], [3.27, 2.1, 36.14], [1.83, 6.5, 35.66], [5.45, 0.3, 35.4], [0.15, 0.09, 34.97], [7.03, 3.46, 35.37], [6.97, 5.23, 34.59], [3.91, 5.13, 34.47], [3.76, 6.64, 35.42], [3.45, 2.58, 34.19], [5.56, 2.87, 34.34], [1.66, 3.27, 34.23], [0.32, 0.25, 33.16], [3.3, 0.75, 33.85]], "largest_force_eV_per_A": 0.042}, "notes_on_the_results": {"warnings": ["Alone, the slab of Sr₃SiO has states deep in its gap, as a face that isn't fully reconstructed does. Its bare levels, the dipole and the work may therefore be far from a real surface's, and so may the line-up where the crystals hardly bond.", "The slab of Nb₂O₅ carries a field, by which its levels are put 0.13 eV lower at the interface than in its middle. The values are less sure for that.", "In r²SCAN's narrower gaps the two crystals' bands overlap, so charge that passes between them may make the offsets too small.", "The crystals have begun to react or mix, and the values include that. These atoms have lost at least half of their shortest bonds to their own crystal, and are bonded to the other: 1 O of Nb₂O₅ (from Nb to Sr)."]}, "run_times": ["structure search with the learned potential PET-MAD and D3 (134 atoms): 319 s on 16 vCPUs (AMD EPYC).", "r²SCAN+rVV10 potentials and edges of a bulk crystal in our DFT code, 2 runs (14 to 20 atoms): 8 s each on 16 vCPUs (AMD EPYC, Intel Xeon).", "HSE06 band edges of a bulk crystal in our DFT code (20 atoms): 11 s on 60 vCPUs (AMD EPYC).", "HSE06 band edges of a bulk crystal in our DFT code (14 atoms): 19 s on 16 vCPUs (Intel Xeon).", "r²SCAN+rVV10 relaxation of a slab in our DFT code, 3 runs (50 to 134 atoms): 41 to 426 s each on 16 vCPUs (AMD EPYC, Intel Xeon).", "r²SCAN+rVV10 single point of a slab in our DFT code, 3 runs (50 to 134 atoms): 37 to 610 s each on 16 vCPUs (AMD EPYC, Intel Xeon)."]}